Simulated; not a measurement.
{"series": "Pairs of S on a site of Ge with a defect on a site of Ge in germanium, at the charge +1", "what_changes": "the partner", "about": "These values are gathered from the members' own records, and the series may have further members that aren't given here. A pair of members is compared in the methods that have both. The methods disagree on it if two put it in opposite orders, each by more than any stated margin, and it's otherwise too close to tell if one is within that margin. Signs are counted likewise. A percentage is null where the mean size is within the margin. Agreement between methods doesn't show that they're right.", "quantities": [{"quantity": "the relaxation volume with the Fermi level tied to the conduction band's edge, in Å³", "methods_and_checks": ["Plane-wave PAW DFT, from supercells' stresses, with each method on its own lattice. Against measurements, and as a share of their mean size, HSE06 missed the volumes of 12 dopants in Si, Ge, GaAs and diamond by 20% on average, the pressure shifts of 16 levels in Si, Ge, GaAs and InP by 19%, and the traceless dipoles of 6 defects in Si and diamond by 26%, with every clear sign right. Most of those levels' shifts are largely the band's own. No other host was checked, and so no oxide or nitride."], "members": [{"member": "Al on a site of Ge", "note": "This volume may depend on the supercell."}, {"member": "As on a site of Ge", "note": "This volume may depend on the supercell."}, {"member": "B on a site of Ge", "note": "This volume may depend on the supercell."}, {"member": "Bi on a site of Ge", "note": "This volume may depend on the supercell."}, {"member": "C on a site of Ge", "note": "This volume may depend on the supercell."}, {"member": "Ga on a site of Ge", "HSE06": 9.7, "DD-r²SCAN": 9.4, "r²SCAN": 9.2}, {"member": "In on a site of Ge", "note": "This volume may depend on the supercell."}, {"member": "N on a site of Ge", "note": "This volume may depend on the supercell."}, {"member": "P on a site of Ge", "note": "This volume may depend on the supercell."}, {"member": "Sb on a site of Ge", "note": "This volume may depend on the supercell."}, {"member": "Sn on a site of Ge", "note": "This volume may depend on the supercell."}, {"member": "a vacancy of Ge", "note": "This volume may depend on the supercell."}]}]}